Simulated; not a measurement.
{"material": "F-43m SiC(110) on Pm-3m CsAu(110)", "family": "junctions of semiconductors and insulators", "design": {"substrate": "CsAu", "film": "SiC", "fit": 1}, "method": "One abrupt interface between two stoichiometric slabs in vacuum, at 0 K, with the film strained to the substrate. Indices are on the axes of each space group's standard setting. Each crystal was relaxed beforehand in r²SCAN+rVV10 in VASP. The learned potential PET-MAD ranked its faces and endings, and with D3 chose the arrangement, and but for magnetic metals and some other magnets set the film's thinning and inner displacements and each slab's far face, which DFT holds as they are. r²SCAN+rVV10 in our DFT code (PAW, 480 eV, dipole correction) relaxed up to 6 Å on each side of the interface, and the same atoms of each slab alone, for up to three pairs of endings. The values are those of the pair with the highest work of separation less the cost of its two cuts, which is the potential's less what the bare slabs gain in DFT. Band edges are those of the unstrained bulk crystals in HSE06, plus any spin–orbit shift from r²SCAN in VASP, lined up by the atoms' potentials in each slab's middle, and followed to the interface along any field there.", "check_against_measurements": {"summary": "The valence offsets were compared with published measurements on 103 pairs, whatever face was measured, and the conduction offsets on 40, many of them derived from measured gaps. They were 0.91 and 0.93 eV off (root mean square). Half of the valence offsets were within 0.38 eV, but 19 missed by over 1 eV, and the worst by 3.9 eV. Sorted afterwards, those with a face that is said to be made neutral by a partly filled plane, or with a warning of a field, did no better than predicting no change, and those with a gap of over 6 eV were about 1.2 eV off. The work and the dipole are unchecked. About a fifth of the library was added after this comparison: most of its magnets, ordered alloys and semimetals, every crystal of over 24 atoms, and those with Pr, Nd or a noble gas.", "properties": {"valence offset": {"bar": "missed, with a mean error in a change of 0.92 eV, against a bar of 0.35 and 1.76 for predicting no change", "least_change_taken_as_resolved": "0.95 eV"}, "conduction offset": {"bar": "missed, with a mean error in a change of 0.70 eV, against a bar of 0.35 and 1.42 for predicting no change", "least_change_taken_as_resolved": "0.95 eV"}}}, "known_limit": "Our DFT code often warns that a k-mesh, which is shifted off Γ, lacks the crystal's symmetry. For 107 bulk crystals with that warning, the HSE06 gaps were within 0.1 eV of VASP's. Its effect on the slabs is untested.", "warnings": ["Nothing tests how far the two crystals would react in time, or whether this interface could be grown. Other faces, endings or oxygen contents can give very different values."], "substrate": {"formula": "CsAu", "space_group": "Pm-3m", "lattice_lengths_A": [4.21, 4.21, 4.21], "face": "(110)", "cells_in_the_ending": 1, "outer_planes_before_relaxing": "CsAu, CsAu at 3.0 Å", "on_the_relaxed_bare_face": "each element's outermost atom lies at a depth of 0.0 Å for Cs and 0.2 Å for Au", "hse06_gap_eV": 1.07, "r2scan_rvv10_gap_without_spin_orbit_coupling_eV": 1.21, "spin_orbit_coupling_included": true, "bare_ionisation_energy_eV": 3.42, "bare_electron_affinity_eV": 2.35}, "film": {"formula": "SiC", "space_group": "F-43m", "lattice_lengths_A": [4.35, 4.35, 4.35], "face": "(110)", "cells_in_the_ending": 1, "outer_planes_before_relaxing": "SiC, SiC at 1.5 Å", "on_the_relaxed_bare_face": "each element's outermost atom lies at a depth of 0.0 Å for C and 0.3 Å for Si", "note": "The lattice lengths are the unstrained crystal's, and the bare levels the strained film's.", "hse06_gap_eV": 2.22, "r2scan_rvv10_gap_without_spin_orbit_coupling_eV": 1.68, "spin_orbit_coupling_included": false, "bare_ionisation_energy_eV": 6.48, "bare_electron_affinity_eV": 4.26}, "fit": "2 cells of SiC(110) on 1 of CsAu(110), with [001] along [001], in 25.1 Å² and 64 atoms; the film is strained by −3.2% and −3.2% in the plane and +1.2% along its normal", "values": {"valence_offset_eV": -0.24, "conduction_offset_eV": 0.92, "work_of_separation_J_per_m2": 1.09, "shortest_distance_across_A": 2.41, "interface_dipole_eV": 2.82, "alignment": "straddling (type I), with the lower conduction edge in CsAu and the higher valence edge in CsAu"}, "standard_errors": {}, "definitions": {"valence_offset_eV": "The film's valence edge less the substrate's.", "conduction_offset_eV": "The film's conduction edge less the substrate's.", "work_of_separation_J_per_m2": "The energy to part the interface into two relaxed slabs, with the film still strained.", "shortest_distance_across_A": "The shortest distance between an atom of the substrate and one of the film.", "interface_dipole_eV": "How far joining raises the film's levels against the substrate's, from where a common vacuum level puts them."}, "search": ["the learned potential PET-MAD, with D3's dispersion, relaxed 32 placings, and has a work of separation of 1.17 J/m² for this one", "CsAu ends, before relaxing and in one cell of its face, in CsAu, CsAu at 3.0 Å", "SiC ends, before relaxing and in one cell of its face, in SiC, SiC at 1.5 Å"], "other_endings": [], "bonding": "shortest distance across 2.41 Å (Si–Au, the film's atom first); contacts within 1.17 times their covalent radii and 0.7 Å of both atoms' shortest: Si–Au 4.0 per nm² at 2.41 Å, C–Cs 8.0 per nm² at 3.17 Å, Si–Cs 4.0 per nm² at 3.36 Å", "structure": {"cell_A": [[4.21, 0.0, 0.0], [0.0, 5.953, 0.0], [0.0, 0.0, 53.76]], "symbols": "Cs Au Cs Au Cs Au Cs Au Cs Au Cs Au Cs Au Cs Au Si C Si C Si C Si C Si C Si C Si C Si C Si C Si C Si C Si C Si C Si C Si C Si C Si C Si C Si C Si C Si C Si C Si C Si C", "substrate_atoms": 16, "positions_from_the_learned_potential_A": [[0.0, 2.98, 6.57], [2.1, 0.0, 6.76], [4.21, 0.0, 9.63], [2.1, 2.98, 9.53], [0.0, 2.98, 12.55], [2.1, 0.0, 12.55], [0.0, 0.0, 15.53], [2.1, 2.98, 15.53], [0.0, 2.98, 18.5], [2.1, 0.0, 18.5], [0.0, 0.0, 21.48], [2.1, 2.98, 21.48], [0.05, 3.0, 24.56], [2.1, 0.02, 24.33], [4.11, 0.02, 27.25], [2.24, 3.0, 27.85], [3.28, 1.52, 46.93], [2.43, 0.03, 47.19], [1.4, 0.03, 45.65], [0.34, 1.52, 45.6], [3.5, 1.52, 44.02], [2.42, 0.03, 44.05], [1.4, 0.03, 42.49], [0.32, 1.52, 42.48], [3.5, 1.52, 40.94], [2.42, 0.03, 40.94], [1.39, 0.03, 39.38], [0.32, 1.52, 39.38], [3.5, 1.52, 37.82], [2.42, 0.03, 37.82], [1.39, 0.03, 36.27], [0.32, 1.52, 36.27], [3.5, 1.52, 34.71], [2.43, 0.03, 34.73], [1.39, 0.03, 33.2], [0.31, 1.52, 33.16], [3.5, 1.54, 31.57], [2.46, 0.03, 31.65], [1.17, 0.03, 30.37], [0.31, 1.51, 30.03], [3.28, 4.49, 46.93], [2.43, 3.0, 47.19], [1.4, 3.0, 45.65], [0.34, 4.49, 45.6], [3.5, 4.49, 44.02], [2.42, 3.01, 44.05], [1.4, 3.01, 42.49], [0.32, 4.49, 42.48], [3.5, 4.49, 40.94], [2.42, 3.01, 40.94], [1.39, 3.01, 39.38], [0.32, 4.49, 39.38], [3.5, 4.49, 37.82], [2.42, 3.01, 37.82], [1.39, 3.01, 36.27], [0.32, 4.49, 36.27], [3.5, 4.49, 34.71], [2.42, 3.01, 34.71], [1.39, 3.01, 33.15], [0.31, 4.49, 33.15], [3.5, 4.48, 31.57], [2.42, 3.01, 31.56], [1.28, 3.01, 30.05], [0.31, 4.5, 30.03]], "relaxed_positions_A": [[0.0, 2.98, 6.57], [2.1, 0.0, 6.76], [4.21, 0.0, 9.63], [2.1, 2.98, 9.53], [0.0, 2.98, 12.55], [2.1, 0.0, 12.55], [0.0, 0.0, 15.53], [2.1, 2.98, 15.53], [0.0, 2.98, 18.5], [2.1, 0.0, 18.5], [0.0, 0.0, 21.48], [2.1, 2.98, 21.48], [0.04, 3.0, 24.52], [2.1, 0.02, 24.32], [4.14, 0.02, 27.23], [2.34, 3.0, 27.91], [3.28, 1.52, 46.94], [2.42, 0.03, 47.2], [1.39, 0.03, 45.66], [0.33, 1.52, 45.61], [3.49, 1.52, 44.04], [2.41, 0.03, 44.06], [1.39, 0.03, 42.5], [0.31, 1.52, 42.5], [3.49, 1.52, 40.95], [2.42, 0.03, 40.95], [1.39, 0.03, 39.39], [0.31, 1.52, 39.39], [3.49, 1.52, 37.84], [2.42, 0.03, 37.84], [1.39, 0.03, 36.28], [0.31, 1.52, 36.28], [3.49, 1.52, 34.72], [2.42, 0.03, 34.73], [1.38, 0.03, 33.2], [0.31, 1.52, 33.16], [3.49, 1.53, 31.56], [2.44, 0.03, 31.64], [1.18, 0.03, 30.35], [0.3, 1.51, 30.01], [3.28, 4.49, 46.94], [2.42, 3.0, 47.2], [1.39, 3.0, 45.66], [0.33, 4.49, 45.61], [3.49, 4.49, 44.04], [2.41, 3.01, 44.06], [1.39, 3.01, 42.5], [0.31, 4.49, 42.5], [3.49, 4.49, 40.95], [2.42, 3.01, 40.95], [1.39, 3.01, 39.39], [0.31, 4.49, 39.39], [3.49, 4.49, 37.84], [2.42, 3.01, 37.84], [1.39, 3.01, 36.28], [0.31, 4.49, 36.28], [3.49, 4.49, 34.72], [2.42, 3.01, 34.72], [1.39, 3.01, 33.15], [0.31, 4.49, 33.16], [3.49, 4.48, 31.56], [2.42, 3.01, 31.56], [1.28, 3.01, 30.07], [0.3, 4.5, 30.01]], "largest_force_eV_per_A": 0.024}, "run_times": ["structure search with the learned potential PET-MAD and D3 (64 atoms): 129 s on 16 vCPUs (AMD EPYC).", "r²SCAN+rVV10 potentials and edges of a bulk crystal in our DFT code, 2 runs (2 atoms): 4 to 6 s each on 16 vCPUs (AMD EPYC, Intel Xeon).", "HSE06 band edges of a bulk crystal in our DFT code, 2 runs (2 atoms): 5 to 8 s each on 16 vCPUs (AMD EPYC, Intel Xeon).", "r²SCAN+rVV10 relaxation of a slab in our DFT code, 3 runs (16 to 64 atoms): 36 to 192 s each on 16 vCPUs (AMD EPYC, Intel Xeon).", "r²SCAN+rVV10 single point of a slab in our DFT code, 3 runs (16 to 64 atoms): 29 to 94 s each on 16 vCPUs (Intel Xeon)."]}